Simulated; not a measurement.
{"formula": "BaCu4P10", "space_group": "R3m", "property": "orbital make-up of the electronic states", "method": {"name": "r²SCAN, with Löwdin's projections of the states", "program": "our DFT code", "known_error": "In our tests on 61 crystals, our DFT code and VASP agreed within 0.05 eV on a centre and 1 point on a share nine times in ten, but another choice of orbitals often changes a share by 10 to 60% of itself, and typically moves a centre by 0.1 eV, or by 0.3 for an early metal's d and 0.7 for a metal's p."}, "notes": ["Our DFT code projects the states on free atoms' orbitals, made orthogonal by Löwdin's method, and our own script averages over energy, so counts and shares are approximate.", "A shell's centre is the mean energy of the middle 80% of its filled states, over all its element's atoms, and its marks are the means around their 10% and 90% points. Its count includes its share of the bonds, so a formally empty shell has one too.", "Energies are from the valence-band top, and states are counted down to −12 eV, or −17 for Ba 5p and P 3p. A shell may have gaps between its marks, so its centre is a mean and needn't be a level. Weight in a distant band can pull a mark far out, and the centre too.", "The shares of the highest filled and the lowest empty state are means over any states that are degenerate with them. Those within 0.3 eV can differ, since a flatter band nearby can outweigh that state.", "The empty d shell of Ba is projected on for the shares, and not for the counts.", "The d shell of Ba is wide enough to take in part of the neighbours' states, so its weight in the filled states can be too high.", "These states are calculated without spin–orbit coupling, which would split Ba 5p."], "caution": "Some of these results are doubtful; see the notes after them.", "structure": {"cell": {"a": 7.417, "c": 17.989}, "sites": [["Ba", "3a", 0, 0, 0], ["Cu", "3a", 0, 0, 0.4749], ["Cu", "9b", 0.21, 0.79, 0.9207], ["P", "3a", 0, 0, 0.6017], ["P", "9b", 0.166, 0.834, 0.8022], ["P", "9b", 0.1709, 0.8291, 0.435], ["P", "9b", 0.1727, 0.8273, 0.312]], "relaxed_in": "r²SCAN", "starting_structure": "a guess, made by putting other elements into another crystal's structure, and relaxing or resizing it with learned potentials"}, "values": {"filled_shells": {"Ba 5p": {"electrons_per_atom": 6.0, "centre_eV": -13.24, "lower_mark_eV": -13.7, "upper_mark_eV": -12.7}, "Cu 3d": {"electrons_per_atom": 9.7, "centre_eV": -2.99, "lower_mark_eV": -4.3, "upper_mark_eV": -1.7}, "P 3p": {"electrons_per_atom": 3.7, "centre_eV": -4.11, "lower_mark_eV": -9.3, "upper_mark_eV": -0.9}}, "shares_within_0.3_eV_of_the_valence_band_top_percent": {"P 3p": 68, "Cu 3d": 21, "Ba 5d": 3, "the rest": 9}, "shares_within_0.3_eV_of_the_conduction_band_bottom_percent": {"P 3p": 23, "Cu 3d": 4, "Ba 5d": 3, "the rest": 70}, "shares_of_the_highest_filled_state_percent": {"P 3p": 75, "Cu 3d": 22, "the rest": 3}, "shares_of_the_lowest_empty_state_percent": {"P 3p": 21, "Cu 3d": 3, "Ba 5d": 2, "the rest": 74}}, "ground_state": {"method": "r²SCAN", "program": "our DFT code", "energy_above_hull_meV_per_atom": 15, "magnetic_order": "none"}, "notes_on_the_results": {"notes": ["The highest energy at which Ba 5p holds most of the states is −13.02 eV, and the next band begins 1.30 eV above that.", "The rest of the states lies in shells that aren't named, such as most elements' outer s, or in no orbital, as between the atoms. At the conduction-band bottom it is so large that the named shells are a poor description. Most metals' empty p shells aren't projected on, so their neighbours' counts and shares take in part of that weight.", "The remaining notes are on the crystal's structure and ground state.", "In r²SCAN, a gap as narrow as this crystal's is often half the real one, or less."]}, "run_times": {"this_property": ["Our DFT code, r²SCAN single point with density of states, 2 runs (15 atoms, 5×5×5 k-mesh, 9×9×9 k-mesh for the density of states): 29 to 32 s each on 16 vCPUs (AMD EPYC).", "Of these, the runs added for the analysis of the shells (methods run: r²SCAN) used 7.7 vCPU-minutes.", "Of these, the runs added for the analysis of the band edges (methods run: r²SCAN) used 8.5 vCPU-minutes.", "A calculation may also rest on runs that weren't added for it."]}}